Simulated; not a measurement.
{"property": "nucleation of a metal on a surface: a small cluster, flat against heaped", "metal": "Ag", "atoms": 4, "substrate": "bare MgO(100)", "series": ["Ag clusters on bare MgO(100), by the number of atoms", "Clusters of 4 atoms on bare MgO(100), by the metal", "Clusters of 4 Ag atoms, by the substrate"], "slab": "The slab was cut from the bulk crystal, with 3 planes, of which the lowest is held. Its back is bare and relaxed. Its cell has 96 atoms.", "method": "Plane-wave PAW DFT, with a dipole correction, a 2×2 k-mesh shifted off Γ and 0.03 eV of Gaussian smearing, from which the energies are extrapolated to none. r²SCAN+rVV10 (cutoff 570 eV) chose the structures. PBEsol (510 eV) and rev-vdW-DF2 (510 eV) relaxed those again wherever they give a value, with no wider search. All are on r²SCAN+rVV10's lattice. HSE06+D3(BJ) (510 eV) gives single points on r²SCAN+rVV10's structures. In the DFT code each final energy had a search for lower electronic states with collinear spins, which doesn't try every magnetic order. There is no spin–orbit, zero-point or thermal term, and no vibrations were calculated. The free atom is in each method's lowest state, which needn't be the real atom's.", "search": "The learned potentials PET-MAD-S v1.6.0 and PET-OMat-S v1.0.0 (with D3) and a third one relaxed 450 random, grown and altered starts, and any that split or came within 4.3 Å of its periodic image was dropped. r²SCAN+rVV10 at 450 eV on a 1×1 k-mesh shifted off Γ began to relax 18 of their low structures, and went on with 7, of which 3 had the full settings. A potential also chose some of the relaxations' steps, but every structure here ends on DFT's own forces (at most 0.06 eV/Å, or 0.08 in the other relaxed methods).", "definitions": "A cluster is heaped if an atom sits on top of others, or stands over 1.2 Å above one and clearly further from the slab, so an upright one counts. Any other is called flat, and can be tilted, puckered or even three-dimensional. Either may be a saddle. One under which a bond of the slab has parted counts apart, as reacted. Reactions, alloying and defects weren't searched for. But for their difference, the energies are of the lower of flat and heaped, and a positive binding is a gain.", "known_errors": "This method missed our own marks against measurements. In r²SCAN+rVV10, dimers' binding on metals had a median error of 47% (0.09 eV; always guessing the measured median gives 34%), too strong in 6 of 14, with the right sign in 10 of 11 changes over 0.1 eV. Lone atoms' binding, nearly all on metals, had a median error of 26% (0.53 eV; always guessing the measured median gives 15%), too strong in 21 of 26, with the right sign in 48 of 62 changes over 0.1 eV. Whether the flat cluster of six is the lower gave the observed wetting in 50 of 59 pairs, and wrongly said 'wets' in 9 and 'does not wet' in 0, while guessing that metals alone are wetted gets 50. No nitride, silica or passivated face was among these. A search of twice the effort from another seed, on 25 random pairs of this sort, ended over 0.1 eV lower for 8 of 129 structures and as much higher for 1 (by at most 1.2 eV, or 11% of that one's binding against free atoms). It found 6 forms that the first hadn't, and missed 3. With a denser mesh (and a metal one layer thicker) or a wider sheet, the binding per atom of 12 clusters of four against free atoms moved by at most 0.09 eV (2%). Heaped less flat moved by at most 0.11 eV (10% of its mean size), but for one case whose new search missed the lowest heap, by 2.0 eV.", "energies_eV": {"heaped less flat, for the whole cluster (positive if flat is lower)": {"r²SCAN+rVV10": 0.0, "PBEsol": -0.11, "rev-vdW-DF2": -0.07, "HSE06+D3(BJ)": 0.16}, "binding per atom, against lone adatoms": {"r²SCAN+rVV10": 0.96, "PBEsol": 1.08, "rev-vdW-DF2": 0.96, "HSE06+D3(BJ)": 0.93}, "binding of the last atom, against a lone adatom": {"r²SCAN+rVV10": 1.55, "PBEsol": 1.74, "rev-vdW-DF2": 1.59}, "energy per atom over the bulk metal": {"r²SCAN+rVV10": 1.46, "PBEsol": 1.38, "rev-vdW-DF2": 1.24}, "binding per atom, against free atoms": {"r²SCAN+rVV10": 1.72, "PBEsol": 1.71, "rev-vdW-DF2": 1.53, "HSE06+D3(BJ)": 1.64}, "binding against two clusters, of 2 and 2 atoms": {"r²SCAN+rVV10": 1.03, "PBEsol": 0.98, "rev-vdW-DF2": 0.74, "HSE06+D3(BJ)": 1.02}}, "agreement_on_the_sign": {"heaped less flat, for the whole cluster (positive if flat is lower)": "the methods disagree", "binding per atom, against lone adatoms": "all 4 methods agree"}, "structures_in_r²SCAN+rVV10": {"surface_cell_ang": [[11.87, 0.0], [0.0, 11.87]], "flat": {"shape": "planar", "raised_atoms": 0, "distances_between_neighbours_ang": [2.63, 2.71, 2.71, 2.71, 2.71], "each_atom's_nearest_in_the_slab_ang": ["Mg 2.97, O 3.29, O 3.38", "O 2.41", "O 2.41", "Mg 2.97, O 3.32, O 3.34"], "heights_over_the_clean_slab's_highest_atom_but_H_ang": [2.88, 2.44, 2.44, 2.87], "largest_move_of_a_slab_atom_but_H_ang": 0.08, "bader_charge_e": -0.23, "atoms'_Hirshfeld_moments_muB": [0.0, 0.0, 0.0, 0.0], "moment_of_the_cell_muB": 0.0, "highest_filled_and_lowest_empty_level_on_the_mesh_from_the_vacuum_eV": [-4.39, -3.18], "binding_within_the_cluster_lifted_off_and_frozen_eV": 4.97, "binding_of_that_frozen_cluster_to_the_slab_eV": 1.89, "distance_to_its_periodic_image_ang": 7.2, "atoms_from_its_middle_ang": ["Ag -2.33 -0.06 0.22", "Ag -0.04 1.32 -0.22", "Ag 0.04 -1.31 -0.22", "Ag 2.33 0.06 0.22"], "nearest_slab_atoms_ang": ["O 0.00 -1.47 -2.63", "O 0.00 1.55 -2.62", "Mg 1.54 0.04 -2.64", "Mg -1.53 0.04 -2.64", "O -2.98 -1.46 -2.69", "Mg 1.51 -2.95 -2.70", "O 2.98 1.54 -2.68", "O 2.98 -1.46 -2.69", "Mg -1.50 -2.95 -2.70", "Mg -1.51 3.03 -2.70", "Mg 1.51 3.03 -2.70", "O -2.98 1.54 -2.69"]}, "heaped": {"shape": "planar", "raised_atoms": 2, "distances_between_neighbours_ang": [2.6, 2.62, 2.64, 2.76, 2.79], "each_atom's_nearest_in_the_slab_ang": ["Mg 4.38", "O 4.66", "O 2.21", "O 2.43"], "heights_over_the_clean_slab's_highest_atom_but_H_ang": [4.27, 4.49, 2.21, 2.41], "largest_move_of_a_slab_atom_but_H_ang": 0.06, "bader_charge_e": -0.25, "atoms'_Hirshfeld_moments_muB": [0.0, 0.0, 0.0, 0.0], "moment_of_the_cell_muB": 0.0, "highest_filled_and_lowest_empty_level_on_the_mesh_from_the_vacuum_eV": [-4.18, -2.62], "binding_within_the_cluster_lifted_off_and_frozen_eV": 5.01, "binding_of_that_frozen_cluster_to_the_slab_eV": 1.85, "distance_to_its_periodic_image_ang": 7.8, "atoms_from_its_middle_ang": ["Ag 2.15 0.34 0.93", "Ag -0.59 0.10 1.15", "Ag 0.61 -0.19 -1.13", "Ag -2.17 -0.26 -0.94"], "nearest_slab_atoms_ang": ["O 0.58 -0.35 -3.34", "O -2.41 -0.34 -3.35", "Mg 2.10 1.17 -3.37", "Mg -0.93 1.19 -3.37", "Mg 2.09 -1.85 -3.39", "Mg -0.93 -1.87 -3.37", "Mg -3.90 1.16 -3.38", "Mg -3.90 -1.84 -3.38"]}}, "states_in_HSE06+D3(BJ)": {"flat": {"moment_of_the_cell_muB": 0.0, "highest_filled_and_lowest_empty_level_on_the_mesh_from_the_vacuum_eV": [-4.41, -2.82]}, "heaped": {"moment_of_the_cell_muB": 0.0, "highest_filled_and_lowest_empty_level_on_the_mesh_from_the_vacuum_eV": [-4.19, -2.33]}, "clean slab": {"band_edges_from_the_vacuum_on_a_2x2_mesh_through_Gamma_eV": [-6.11, -1.22]}, "D3's_part_of_heaped_less_flat_which_can_jump_with_coordination_eV": 0.36}, "lone_adatom": {"binding_against_the_free_atom_eV": {"r²SCAN+rVV10": 0.75, "PBEsol": 0.63, "rev-vdW-DF2": 0.57, "HSE06+D3(BJ)": 0.71}, "in_r²SCAN+rVV10": {"each_atom's_nearest_in_the_slab_ang": ["O 2.31"], "heights_over_the_clean_slab's_highest_atom_but_H_ang": [2.32], "largest_move_of_a_slab_atom_but_H_ang": 0.03, "bader_charge_e": -0.14, "atoms'_Hirshfeld_moments_muB": [0.7], "moment_of_the_cell_muB": 1.0, "highest_filled_and_lowest_empty_level_on_the_mesh_from_the_vacuum_eV": [-4.2, -3.01]}}, "free_atom's_unpaired_electrons": {"r²SCAN+rVV10": 1.0, "PBEsol": 1.0, "rev-vdW-DF2": 1.0, "HSE06+D3(BJ)": 1.0}, "bulk_metal_cohesive_energy_eV": {"r²SCAN+rVV10": 3.17, "PBEsol": 3.09, "rev-vdW-DF2": 2.77}, "clean_slab_in_r²SCAN+rVV10": {"band_edges_from_the_vacuum_on_a_2x2_mesh_through_Gamma_eV": [-5.46, -1.36]}, "other_runs": "Those of the lone adatom, the clean slab and the other references are in this pair's record of two atoms, and each smaller cluster's in its own.", "run_times": ["relaxations with a learned potential, and not DFT, 5 runs (100 atoms): 1 to 14 s each on one shared H100.", "search for a cluster's structures on the learned potential PET-MAD-S v1.6.0 (100 atoms): 388 s on 8 vCPUs (AMD EPYC).", "search for a cluster's structures on the learned potential PET-OMat-S v1.0.0 (100 atoms): 265 s on 8 vCPUs (AMD EPYC).", "r²SCAN+rVV10 points of a first look at a cluster, in the DFT code, 7 runs (100 atoms): 100 to 179 s each on 8 vCPUs (AMD EPYC, AMD EPYC 9755, Intel Xeon).", "r²SCAN+rVV10 points of a first look at a cluster (first steps chosen on PET-MAD-S v1.6.0, corrected to them), in the DFT code, 7 runs (100 atoms): 125 to 514 s each on 8 vCPUs (AMD EPYC, AMD EPYC 9755, Intel Xeon).", "r²SCAN+rVV10 points of a first look at a cluster (first steps chosen on PET-OMat-S v1.0.0, corrected to them), in the DFT code, 4 runs (100 atoms): 149 to 426 s each on 8 vCPUs (AMD EPYC, Intel Xeon).", "r²SCAN+rVV10 points that relax a cluster (first steps chosen on PET-MAD-S v1.6.0, corrected to them), in the DFT code, 3 runs (100 atoms): 45 to 65 s each on 8 vCPUs (AMD EPYC, AMD EPYC 9755).", "r²SCAN+rVV10 points that relax a cluster, in the DFT code, 3 runs (100 atoms): 25 to 37 s each on 8 vCPUs (AMD EPYC, AMD EPYC 9755).", "r²SCAN+rVV10 points that relax a cluster (first steps chosen on PET-OMat-S v1.0.0, corrected to them), in the DFT code (100 atoms): 92 s on 8 vCPUs (Intel Xeon).", "r²SCAN+rVV10 points that relax a cluster, with the search for lower states (first steps chosen on PET-MAD-S v1.6.0, corrected to them), in the DFT code (100 atoms): 616 s on 16 vCPUs (Intel Xeon 6975P-C).", "r²SCAN+rVV10 points that relax a cluster, with the search for lower states, in the DFT code (100 atoms): 193 s on 16 vCPUs (AMD EPYC).", "r²SCAN+rVV10 points that relax a cluster, with the search for lower states (first steps chosen on PET-OMat-S v1.0.0, corrected to them), in the DFT code (100 atoms): 513 s on 16 vCPUs (AMD EPYC).", "PBEsol points that relax a cluster, with the search for lower states (first steps chosen on PET-MAD-S v1.6.0, corrected to them), in the DFT code (100 atoms): 146 s on 16 vCPUs (Intel Xeon).", "rev-vdW-DF2 points that relax a cluster, with the search for lower states (first steps chosen on PET-MAD-S v1.6.0, corrected to them), in the DFT code (100 atoms): 361 s on 16 vCPUs (Intel Xeon).", "HSE06+D3(BJ) single point of a cluster on its slab, with the search for lower states, in the DFT code, 2 runs (100 atoms): 54 to 55 s each on one H100.", "r²SCAN+rVV10 single points of a cluster lifted off its slab, with the search for lower states, in the DFT code, 2 runs (4 atoms): 60 to 68 s each on 8 vCPUs (AMD EPYC 9755).", "PBEsol points that relax a cluster, with the search for lower states, in the DFT code (100 atoms): 169 s on 16 vCPUs (Intel Xeon).", "rev-vdW-DF2 points that relax a cluster, with the search for lower states, in the DFT code (100 atoms): 244 s on 16 vCPUs (Intel Xeon)."]}